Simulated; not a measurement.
{"formula": "Y3MnInS7", "space_group": "P6_3", "property": "orbital make-up of the electronic states", "method": {"name": "r²SCAN, with Löwdin's projections of the states", "program": "our DFT code", "known_error": "In our tests on 61 crystals, our DFT code and VASP agreed within 0.05 eV on a centre and 1 point on a share nine times in ten, but another choice of orbitals often changes a share by 10 to 60% of itself, and typically moves a centre by 0.1 eV, or by 0.3 for an early metal's d and 0.7 for a metal's p."}, "notes": ["Our DFT code projects the states on free atoms' orbitals, made orthogonal by Löwdin's method, and our own script averages over energy, so counts and shares are approximate.", "A shell's centre is the mean energy of the middle 80% of its filled states, over all its element's atoms, and its marks are the means around their 10% and 90% points. Its count includes its share of the bonds, so a formally empty shell has one too.", "Energies are from the valence-band top, and states are counted down to −12 eV, or −17 for Y 4d, In 5s, In 5p and S 3p. A shell may have gaps between its marks, so its centre is a mean and needn't be a level. Weight in a distant band can pull a mark far out, and the centre too.", "The shares of the highest filled and the lowest empty state are means over any states that are degenerate with them. Those within 0.3 eV can differ, since a flatter band nearby can outweigh that state.", "The rest of the states lies in shells that aren't named, such as most elements' outer s, or in no orbital, as between the atoms. Most metals' empty p shells aren't projected on, so their neighbours' counts and shares take in part of that weight.", "The d shell of Y is wide enough to take in part of the neighbours' states, so its weight in the filled states can be too high.", "These states are calculated without spin–orbit coupling, which would split In 5p.", "The remaining notes are on the crystal's structure and ground state.", "r²SCAN can choose the wrong magnetic order, or give one to a crystal that really has none."], "caution": "The crystal's structure or ground state is in some doubt; see the notes after the results.", "values": {"filled_shells": {"Y 4d": {"electrons_per_atom": 1.7, "centre_eV": null, "lower_mark_eV": null, "upper_mark_eV": -1.4}, "Mn 3d": {"electrons_per_atom": 5.3, "centre_eV": -2.67, "lower_mark_eV": -4.2, "upper_mark_eV": -0.6}, "In 5s": {"electrons_per_atom": 0.9, "centre_eV": -6.89, "lower_mark_eV": -13.0, "upper_mark_eV": -3.4}, "In 5p": {"electrons_per_atom": 1.6, "centre_eV": null, "lower_mark_eV": null, "upper_mark_eV": -1.7}, "S 3p": {"electrons_per_atom": 4.8, "centre_eV": -2.66, "lower_mark_eV": -4.6, "upper_mark_eV": -1.1}}, "shares_within_0.3_eV_of_the_valence_band_top_percent": {"S 3p": 58, "Mn 3d": 32, "Y 4d": 6, "the rest": 3}, "shares_within_0.3_eV_of_the_conduction_band_bottom_percent": {"Y 4d": 44, "Mn 3d": 40, "S 3p": 6, "In 5s": 1, "the rest": 8}, "shares_of_the_highest_filled_state_percent": {"S 3p": 64, "Mn 3d": 29, "Y 4d": 4, "the rest": 3}, "shares_of_the_lowest_empty_state_percent": {"Y 4d": 46, "Mn 3d": 37, "S 3p": 6, "In 5s": 2, "the rest": 9}}, "structure": {"cell": {"a": 9.745, "c": 6.328}, "sites": [["Y", "6c", 0.1522, 0.3783, 0], ["Mn", "2a", 0, 0, 0.3263], ["In", "2b", "1/3", "2/3", 0.4346], ["S", "2b", "1/3", "2/3", 0.8136], ["S", "6c", 0.0796, 0.5683, 0.25], ["S", "6c", 0.1078, 0.2408, 0.5964]], "relaxed_in": "r²SCAN", "starting_structure": "a guess, made by putting other elements into a known structure and scaling its cell"}, "ground_state": {"method": "r²SCAN", "program": "our DFT code", "energy_above_hull_meV_per_atom": 49, "magnetic_order": "antiferromagnetic"}, "notes_on_the_results": {"notes": ["Part of Y 4d lies far down, among the s bands, which pull its lower mark down to −12.2 eV, and can pull its centre too, which comes out at −3.95 eV, so neither is given as a value.", "Part of In 5p lies far down, among the s bands, which pull its lower mark down to −12.6 eV, and can pull its centre too, which comes out at −6.35 eV, so neither is given as a value.", "The remaining notes are on the crystal's structure and ground state.", "Without a U, the gap in r²SCAN of a compound with moments on an open d shell can be several times too narrow."]}, "run_times": {"this_property": ["Our DFT code, r²SCAN single point with density of states (24 atoms, 36 k-points, 441-point k-mesh for the density of states, spin-polarised): 2.6 min on 16 vCPUs (AMD EPYC)."]}}